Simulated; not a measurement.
{"formula": "Fr2BrCl7", "space_group": "I4/mmm", "property": "Bader charges", "method": {"name": "r²SCAN+rVV10, with Bader's analysis of the density", "program": "our DFT code", "known_error": "In our tests on over 100 crystals, our DFT code's and VASP's mean charges of an element differed by 0.01 e in the median, and by about 0.3 e at most, in perchlorates, where our DFT code's match a calculation with all the electrons."}, "notes": ["Sites are numbered by element in the order of the structure's list, and are given only where an element's atoms differ by 0.05 e or more.", "A Bader charge is not an oxidation state: in a salt it's usually smaller, and in an alloy it also counts how the atoms share the space.", "Our own script averages the atoms' charges, and gives any maximum of the density on a bond between two like atoms of a non-metal or metalloid to those atoms.", "The values leave out spin–orbit coupling.", "The remaining notes are on the crystal's structure and ground state.", "Nearly all the compounds of Fr from which the hull is built are copies of like elements' compounds, so a missing competing phase is likelier than usual.", "DFT overbinds the Cl₃⁻ ion. In our test of the free ion, Cl⁻ and Cl₂ bind by 1.07 eV in CCSD(T), but by 1.50 in r²SCAN and 1.29 in HSE06. So a crystal that holds it can seem more stable than it is, by about that difference for each ion. In our tests on three salts of Br₃⁻ and I₃⁻, which are measured from the solid halogens, r²SCAN and HSE06 differed by under 0.1 eV, against 0.6 to 0.7 for those of F₃⁻.", "The gap of a halide in r²SCAN+rVV10 is typically 25 to 35% too narrow, by our tests."], "values": {"mean_charges_e": {"Fr": 0.9, "Br": 0.67, "Cl": -0.35}, "charges_of_unlike_sites_e": {"Cl1": 0.03, "Cl2": -0.42, "Cl3": -0.42}, "mean_basin_volumes_Å3": {"Fr": 45.0, "Br": 19.3, "Cl": 30.3}}, "structure": {"cell": {"a": 7.676, "c": 10.927}, "sites": [["Fr", "4d", 0, 0.5, 0.25], ["Br", "2a", 0, 0, 0], ["Cl", "2b", 0, 0, 0.5], ["Cl", "4e", 0, 0, 0.2908], ["Cl", "8h", 0.2208, 0.2208, 0]], "relaxed_in": "r²SCAN+rVV10", "starting_structure": "a guess, made by putting other elements into another crystal's structure, with its cell estimated from like compounds, by learned potentials and a fit to DFT's volumes"}, "ground_state": {"method": "r²SCAN+rVV10", "program": "our DFT code", "energy_above_hull_meV_per_atom": 40, "magnetic_order": "none"}, "run_times": {"this_property": ["Our DFT code, r²SCAN+rVV10 single point with Bader charges (10 atoms, 5×5×5 k-mesh): 38 s on 4 vCPUs (Intel Xeon)."]}}